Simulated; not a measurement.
{"formula": "ZrTi2Sn", "space_group": "Cmcm", "property": "a calculation that gave no result", "of": {"calculation": "magnetocrystalline anisotropy", "settings": {"functional": "r2SCAN", "self-consistent": false}}, "method": {"name": "magnetocrystalline anisotropy, for the crystal as relaxed in r²SCAN", "program": "dft"}, "caution": "The crystal's structure or ground state is in some doubt; see the notes after the results.", "structure": {"cell": {"a": 3.995, "b": 20.075, "c": 4.014}, "sites": [["Zr", "4c", 0, 0.1964, 0.25], ["Ti", "4c", 0, 0.5505, 0.25], ["Ti", "4c", 0, 0.9494, 0.25], ["Sn", "4c", 0, 0.3436, 0.25]], "relaxed_in": "r²SCAN", "starting_structure": "a guess, made by putting other elements into another crystal's structure, and relaxing or resizing it with learned potentials"}, "ground_state": {"method": "r²SCAN", "program": "dft", "energy_above_hull_meV_per_atom": 0, "magnetic_order": "antiferromagnetic", "kind_of_order_is_decided_in_this_method": false}, "notes_on_the_results": {"notes": ["The anisotropy is not settled, since the spins' response to spin–orbit coupling could not be solved.", "The remaining notes are on the crystal's structure and ground state.", "The magnetic order is undecided, since the lowest states are too close to rank with confidence. Only some starts reach its moments, and DFT often gives such a metal moments that the real one lacks, so this one's may not be real."]}, "run_times": {"this_calculation": ["r²SCAN single point with force-theorem magnetic anisotropy, stopped by an error (16 atoms, 120 k-points, spin-polarised): 78 s on 16 vCPUs (AMD EPYC)."]}}